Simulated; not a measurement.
{"series": "Core-level shifts of In in zinc-blende CdTe", "what_changes": "its site, its partner and the charge", "about": "These values are gathered from the members' own records, and the series may have further members that aren't given here. A pair of members is compared in the methods that have both. The methods disagree on it if two put it in opposite orders, each by more than any stated margin, and it's otherwise too close to tell if one is within that margin. Signs are counted likewise. A percentage is null where the mean size is within the margin. Agreement between methods doesn't show that they're right.", "quantities": [{"quantity": "its In 3d shift, against the line of In_Cd(+1) in the same crystal, in eV", "methods_and_checks": ["Each is a ΔSCF shift in VASP, with a whole core hole, on r²SCAN's structure in a cell of 216 sites, and is positive for a higher binding energy. A small v is a vacancy. This method missed its lab check: r²SCAN's shifts of hosts' atoms were a mean 56% off those measured for the same bonds at surfaces, at interfaces and in films, mostly too large at charged defects and too small at neutral ones, and its shifts of guests were 89% off. That of Si–H in silicon had the wrong sign, and no metal's line was checked."], "members": [{"member": "Ag_Cd–In_Cd(0)", "note": "The In has 4 Te at 2.80 to 2.84 Å.", "r²SCAN": -0.32, "HSE06": -0.32, "PBEsol": -0.29}, {"member": "As_Te–In_Cd(0)", "note": "The In has 1 As at 2.59 Å and 3 Te at 2.87 Å.", "r²SCAN": -0.58, "HSE06": -0.59, "PBEsol": -0.52}, {"member": "Cl_Te–In_Cd(0)", "note": "The In has 3 Te at 3.10 Å and 1 Cl at 3.31 Å.", "r²SCAN": -1.33, "HSE06": -1.33, "PBEsol": -1.19}, {"member": "In_Cd–H_i(0)", "note": "The In has 1 H at 1.78 Å and 4 Te at 2.83 to 3.57 Å.", "r²SCAN": -0.81, "HSE06": -0.82, "PBEsol": -0.76}, {"member": "In_Cd–Na_Cd(0)", "note": "The In has 4 Te at 2.78 to 2.84 Å.", "r²SCAN": -0.28, "HSE06": -0.29, "PBEsol": -0.27}, {"member": "In_Cd–P_Te(0)", "note": "The In has 1 P at 2.51 Å and 3 Te at 2.87 Å.", "r²SCAN": -0.53, "HSE06": -0.55, "PBEsol": -0.48}, {"member": "In_Cd–v_Cd(-1)", "note": "The In has 4 Te at 2.77 to 2.85 Å.", "r²SCAN": -0.6, "HSE06": -0.61, "PBEsol": -0.55}, {"member": "In_Cd–v_Te(+1)", "note": "The In has 3 Te at 3.11 Å.", "r²SCAN": -0.74, "HSE06": -0.74, "PBEsol": -0.65}, {"member": "In_Cd–v_Te(-1)", "note": "The In has 3 Te at 3.10 to 3.16 Å and 2 Cd at 3.66 Å.", "r²SCAN": -1.49, "HSE06": -1.5, "PBEsol": -1.34}], "agreement": {"margin": 0.1, "all methods": {"on_each_member's_sign": {"agree": 9, "disagree": 0}, "on_each_pair's_order": {"agree": 30, "disagree": 0, "too_close_to_tell": 6}}, "HSE06 against r²SCAN": {"on_each_member's_sign": {"agree": 9, "disagree": 0}, "on_each_pair's_order": {"agree": 31, "disagree": 0, "too_close_to_tell": 5}, "mean_difference": -0.00778, "mean_absolute_difference_as_percent_of_the_mean_size": 1.0, "mean_absolute_difference_in_changes_between_members_as_percent_of_their_mean_size": 1.5}, "PBEsol against r²SCAN": {"on_each_member's_sign": {"agree": 9, "disagree": 0}, "on_each_pair's_order": {"agree": 30, "disagree": 0, "too_close_to_tell": 6}, "mean_difference": 0.07, "mean_absolute_difference_as_percent_of_the_mean_size": 9.4, "mean_absolute_difference_in_changes_between_members_as_percent_of_their_mean_size": 11.4}}}]}